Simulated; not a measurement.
{"material": "P-3m1 Ta₂C(10-10) on P2₁/c BaO₂H₂(001)", "family": "metals on semiconductors and insulators", "design": {"substrate": "BaO2H2", "film": "Ta2C", "fit": 1}, "method": "One abrupt interface between two stoichiometric slabs in vacuum, at 0 K, with the film strained to the substrate. Indices are on the axes of each space group's standard setting. Each crystal was relaxed beforehand in r²SCAN+rVV10 in VASP. The learned potential PET-MAD ranked its faces and endings, and with D3 chose the arrangement, and but for magnetic metals and some other magnets set the film's thinning and inner displacements and each slab's far face, which DFT holds as they are. r²SCAN+rVV10 in our DFT code (PAW, 480 eV, dipole correction) relaxed up to 6 Å on each side of the interface, and the same atoms of each slab alone, for up to three pairs of endings. The values are those of the pair with the highest work of separation less the cost of its two cuts, which is the potential's less what the bare slabs gain in DFT. Band edges are those of the unstrained bulk crystals in HSE06, plus any spin–orbit shift from r²SCAN in VASP, lined up by the atoms' potentials in each slab's middle, and followed to the interface along any field there.", "check_against_measurements": {"summary": "The barriers were compared with published measurements on 249 pairs, whatever face was measured and with a pair's two barriers related by its measured gap, and were 0.45 eV off for electrons and 0.53 for holes (root mean square), with the largest misses on wide gaps. Their differences between two substrates under one metal beat predicting none, though for electrons only narrowly without the gaps of over 5 eV, but those between two metals on one substrate didn't: they were 0.44 eV off against 0.38, though 70% of those measured at 0.2 eV or more had the right sign. The works were compared with those of 62 pairs, mostly from liquid drops on ceramics or glass and then raised by 28% (the median by which the solid metals' calculated surface energies exceed their liquids' measured surface tensions), and were 0.76 J/m² too high on average, most of all on nitrides, SiC and diamond, and their differences were worse than predicting none (1.04 against 0.54 J/m²). The dipole is unchecked. Where two metals' barriers were calculated to differ by 0.65 eV or more, the measured difference was typically a third of that, so a ranking of metals is the calculation's, and may not hold in real contacts. The 25 electron barriers that were calculated at 0.6 eV or less, with 1.5 eV or more for holes, were 0.5 eV too low on average. About a fifth of the library was added after this comparison: most of its magnets, ordered alloys and semimetals, every crystal of over 24 atoms, and those with Pr, Nd or a noble gas. Eleven electron barriers with those metals, seven of them Cr's, were then 0.77 eV off, or 0.43 without Cr on BN, which was 2.2 eV too low. Three more were stopped unfinished.", "properties": {"electron barrier": {"bar": "missed, with an error in a change of substrate of 0.63 eV, against a bar of 0.40 and 1.31 for predicting no change", "least_change_taken_as_resolved": "0.65 eV"}, "hole barrier": {"bar": "missed, with an error in a change of substrate of 0.80 eV, against a bar of 0.40 and 1.71 for predicting no change", "least_change_taken_as_resolved": "0.8 eV"}}, "failed": {"a barrier's change between two metals on one substrate": "an error of 0.44 eV, against a bar of 0.40 and 0.38 for predicting no change", "work of separation": "an error in a change of 1.04 J/m², against a bar of 0.45 and 0.54 for predicting no change"}}, "known_limit": "Against measurements of liquid metals on crystals with a gap, this method's works of separation did worse than predicting no change. They are those of ideal, clean faces, and can be many times the measured ones, above all on diamond, SiC and nitrides.", "warnings": ["Only those faces of BaO₂H₂ that have small cells were tried, so it may have one of lower energy.", "Nothing tests how far the two crystals would react in time, or whether this interface could be grown. Other faces, endings or oxygen contents can give very different values."], "caution": "Some of these results are doubtful; see the notes after them.", "substrate": {"formula": "BaO2H2", "space_group": "P2_1/c", "lattice_lengths_A": [6.698, 7.79, 10.963], "face": "(001)", "cells_in_the_ending": 1, "outer_planes_before_relaxing": "BaO, BaO₂H₃ at 0.7 Å, O at 0.9 Å, H at 1.5 Å", "on_the_relaxed_bare_face": "each element's outermost atom lies at a depth of 0.0 Å for H, 0.4 Å for Ba and 0.5 Å for O", "hse06_gap_eV": 6.48, "r2scan_rvv10_gap_without_spin_orbit_coupling_eV": 5.38, "spin_orbit_coupling_included": true, "bare_ionisation_energy_eV": 5.61, "bare_electron_affinity_eV": -0.87}, "film": {"formula": "Ta2C", "space_group": "P-3m1", "lattice_lengths_A": [3.103, 3.103, 4.935], "face": "(10-10)", "cells_in_the_ending": 1, "outer_planes_before_relaxing": "Ta, C at 0.9 Å, Ta at 1.8 Å, Ta at 2.7 Å", "on_the_relaxed_bare_face": "each element's outermost atom lies at a depth of 0.0 Å for Ta and 0.6 Å for C", "note": "The lattice lengths are the unstrained crystal's, and the bare levels the strained film's.", "bare_work_function_eV": 3.83}, "fit": "7 cells of Ta₂C(10-10) on 2 of BaO₂H₂(001), with [1-216] along [110], in 104.4 Å² and 265 atoms; the film is strained by +0.5% and −3.2% in the plane and +0.9% along its normal", "values": {"electron_barrier_eV": 1.23, "hole_barrier_eV": 5.25, "work_of_separation_J_per_m2": 1.81, "shortest_distance_across_A": 1.99, "interface_dipole_eV": 3.46}, "standard_errors": {}, "definitions": {"electron_barrier_eV": "The substrate's conduction edge less the Fermi level.", "hole_barrier_eV": "The Fermi level less the substrate's valence edge.", "work_of_separation_J_per_m2": "The energy to part the interface into two relaxed slabs, with the film still strained.", "shortest_distance_across_A": "The shortest distance between an atom of the substrate and one of the film.", "interface_dipole_eV": "How far joining raises the film's levels against the substrate's, from where a common vacuum level puts them."}, "search": ["the learned potential PET-MAD, with D3's dispersion, relaxed 96 placings of 3 pairs of endings, and has a work of separation of 2.16 J/m² for this one", "BaO₂H₂ ends, before relaxing and in one cell of its face, in BaO, BaO₂H₃ at 0.7 Å, O at 0.9 Å, H at 1.5 Å", "Ta₂C ends, before relaxing and in one cell of its face, in Ta, C at 0.9 Å, Ta at 1.8 Å, Ta at 2.7 Å"], "other_endings": ["in the same DFT with Ta₂C ending in Ta, Ta at 0.9 Å, C at 1.8 Å, Ta at 2.7 Å, which ranks 0.42 J/m² behind: electron barrier 1.96 eV, hole barrier 4.52 eV, dipole +3.16 eV and work of separation 1.68 J/m², with a bare work function of 4.25 eV for Ta₂C and Ta–O nearest across (its joined cell's furthest atom, of H, moved 1.81 Å; less sure, for a rearranged joined cell and a rearranged bare slab)", "in the same DFT with Ta₂C ending in C, Ta at 0.9 Å, Ta at 1.8 Å, C at 2.7 Å, which ranks 0.80 J/m² behind: electron barrier 3.07 eV, hole barrier 3.41 eV, dipole +3.14 eV and work of separation 1.36 J/m², with a bare work function of 5.34 eV for Ta₂C and Ta–O nearest across (its joined cell's furthest atom, of H, moved 2.25 Å; less sure, for a rearranged joined cell, a rearranged bare slab and the start of a reaction or of mixing)"], "bonding": "shortest distance across 1.99 Å (Ta–O, the film's atom first); contacts within 1.17 times their covalent radii and 0.7 Å of both atoms' shortest: Ta–O 5.7 per nm² at 1.99–2.16 Å, Ta–H 1.0 per nm² at 2.23 Å, C–Ba 2.9 per nm² at 2.88–3.05 Å, Ta–Ba 1.9 per nm² at 3.41–3.46 Å", "structure": {"cell_A": [[6.698, 7.79, 0.0], [-6.698, 7.79, 0.0], [0.0, 0.0, 44.8]], "symbols": "Ba O H O H O Ba H O H H O H Ba O H O H O Ba Ba O H O H O Ba H O H H O H Ba O H O H O Ba Ba O H O H O Ba H O H H O H Ba O H O H O Ba Ba O H O H O Ba H O H H O H Ba O H O H O Ba Ba O H O H O Ba H O H H O H Ba O H O H O Ba Ba O H O H O Ba H O H H O H Ba O H O H O Ba Ba O H O H O Ba H O H H O H Ba O H O H O Ba Ba O H O H O Ba H O H H O H Ba O H O H O Ba Ta C Ta Ta C Ta Ta C Ta Ta C Ta Ta C Ta Ta C Ta Ta C Ta Ta C Ta Ta C Ta Ta C Ta Ta C Ta Ta C Ta Ta C Ta Ta C Ta Ta C Ta Ta C Ta Ta C Ta Ta C Ta Ta C Ta Ta C Ta Ta C Ta Ta C Ta Ta C Ta Ta C Ta Ta C Ta Ta C Ta Ta C Ta Ta C Ta Ta C Ta Ta C Ta Ta C Ta Ta C Ta Ta C Ta Ta C Ta Ta C Ta", "substrate_atoms": 160, "positions_from_the_learned_potential_A": [[0.3, 3.86, 6.69], [-1.62, 13.09, 7.14], [2.41, 5.72, 6.95], [2.83, 3.45, 6.95], [-3.07, 11.8, 6.86], [1.81, 6.32, 7.42], [-3.27, 8.76, 7.32], [4.5, 5.84, 7.69], [-0.71, 9.23, 7.24], [0.14, 1.23, 7.67], [3.02, 6.61, 8.59], [3.84, 6.79, 9.11], [-1.41, 9.79, 9.02], [-0.14, 14.54, 9.18], [-5.2, 8.96, 9.16], [-0.58, 11.49, 9.33], [0.35, 3.96, 9.35], [1.09, 2.04, 9.26], [-2.06, 10.04, 9.7], [2.96, 4.28, 9.85], [-3.46, 8.19, 11.23], [1.5, 6.21, 11.39], [5.09, 6.04, 11.74], [-0.85, 7.84, 11.75], [0.06, 7.48, 11.77], [-1.99, 12.94, 11.87], [-0.37, 10.56, 11.88], [0.91, 5.74, 12.0], [2.3, 2.83, 12.09], [-3.58, 10.53, 12.64], [-0.7, 12.84, 13.07], [0.12, 4.96, 13.62], [1.51, 2.05, 13.71], [2.79, 5.03, 13.83], [-2.29, 10.43, 13.84], [-4.34, 8.1, 13.94], [3.27, 7.74, 13.96], [-2.67, 9.54, 13.97], [0.91, 1.57, 14.31], [5.88, 7.4, 14.53], [-0.51, 11.29, 15.8], [4.46, 5.47, 16.02], [1.34, 5.64, 16.36], [2.09, 3.85, 16.37], [3.0, 4.21, 16.39], [0.96, 6.54, 16.49], [-4.12, 8.92, 16.5], [3.85, 5.94, 16.63], [-1.45, 8.86, 16.71], [-0.64, 8.94, 17.27], [2.25, 6.64, 17.69], [3.06, 6.72, 18.24], [-2.24, 9.64, 18.33], [-0.97, 14.45, 18.45], [0.66, 1.25, 18.47], [-1.39, 11.37, 18.56], [-0.48, 11.73, 18.59], [0.28, 2.15, 18.59], [-2.83, 10.04, 19.0], [2.17, 4.28, 19.04], [-4.36, 8.12, 20.44], [0.78, 6.17, 20.89], [4.22, 5.52, 21.59], [-1.66, 7.75, 20.99], [5.9, 7.31, 21.21], [3.74, 4.7, 21.4], [-1.23, 10.38, 21.15], [0.05, 5.56, 21.04], [1.58, 2.84, 21.39], [2.35, 3.42, 21.49], [-1.17, 13.09, 23.96], [-0.28, 13.46, 23.94], [1.8, 2.6, 22.93], [1.93, 5.42, 23.5], [-2.02, 9.53, 23.76], [-4.35, 7.55, 24.01], [3.86, 7.25, 23.8], [-2.99, 9.66, 23.64], [2.02, 2.58, 23.91], [-0.22, 0.88, 23.76], [0.3, 11.65, 6.69], [-1.62, 5.3, 7.14], [-4.29, 5.72, 6.95], [2.83, 11.24, 6.95], [-3.07, 4.01, 6.86], [-4.88, 6.32, 7.42], [3.43, 8.76, 7.32], [-2.2, 5.84, 7.69], [-0.71, 1.44, 7.24], [0.14, 9.02, 7.67], [-3.68, 6.61, 8.59], [-2.86, 6.79, 9.11], [-1.41, 2.0, 9.02], [-0.14, 6.75, 9.18], [1.49, 8.96, 9.16], [-0.58, 3.7, 9.33], [0.35, 11.75, 9.35], [1.09, 9.83, 9.26], [4.64, 10.04, 9.7], [2.96, 12.07, 9.85], [3.24, 8.19, 11.23], [-5.2, 6.21, 11.39], [-1.61, 6.04, 11.74], [5.85, 7.84, 11.75], [0.06, 15.27, 11.77], [-1.99, 5.15, 11.87], [-0.37, 2.77, 11.88], [0.91, 13.53, 12.0], [2.3, 10.62, 12.09], [3.12, 10.53, 12.64], [-0.7, 5.05, 13.07], [0.12, 12.75, 13.62], [1.51, 9.84, 13.71], [-3.91, 5.03, 13.83], [4.41, 10.43, 13.84], [2.36, 8.1, 13.94], [-3.43, 7.74, 13.96], [4.03, 9.54, 13.97], [0.91, 9.36, 14.31], [-0.82, 7.4, 14.53], [-0.51, 3.5, 15.8], [-2.24, 5.47, 16.02], [1.34, 13.43, 16.36], [2.09, 11.64, 16.37], [3.0, 12.0, 16.39], [0.96, 14.33, 16.49], [2.58, 8.92, 16.5], [-2.85, 5.94, 16.63], [5.25, 8.86, 16.71], [-0.64, 1.15, 17.27], [-4.45, 6.64, 17.69], [-3.63, 6.72, 18.24], [4.46, 9.64, 18.33], [-0.97, 6.66, 18.45], [0.66, 9.04, 18.47], [-1.39, 3.58, 18.56], [-0.48, 3.94, 18.59], [0.28, 9.94, 18.59], [3.86, 10.06, 18.98], [2.13, 12.03, 19.02], [2.54, 8.11, 20.43], [0.72, 13.71, 20.65], [-2.4, 5.92, 20.94], [5.24, 7.98, 21.02], [-0.74, 7.45, 21.02], [-2.74, 5.01, 21.07], [-1.16, 2.85, 20.99], [-0.12, 13.3, 20.89], [1.25, 10.08, 21.78], [2.11, 10.0, 22.25], [-1.7, 3.54, 23.56], [-0.77, 3.82, 23.71], [0.88, 8.71, 23.16], [1.92, 12.52, 22.81], [3.73, 9.97, 22.98], [3.7, 8.11, 23.36], [-4.37, 7.46, 23.05], [3.52, 10.05, 23.93], [0.81, 7.98, 23.8], [-1.7, 6.87, 23.61], [-5.65, 8.81, 38.11], [-4.65, 7.11, 37.5], [2.1, 3.16, 36.6], [-4.19, 8.2, 35.55], [-6.09, 7.56, 34.74], [0.64, 3.63, 33.85], [-5.63, 8.69, 32.89], [-4.65, 6.98, 32.0], [2.07, 3.04, 31.1], [-4.2, 8.12, 30.16], [-6.08, 7.52, 29.28], [0.64, 3.55, 28.44], [-5.68, 8.56, 27.39], [-4.66, 6.86, 26.55], [2.09, 2.9, 25.86], [2.97, 5.47, 38.11], [-2.73, 11.56, 37.5], [4.02, 7.61, 36.6], [-2.28, 12.65, 35.55], [2.52, 4.22, 34.74], [2.55, 8.08, 33.85], [2.98, 5.35, 32.89], [-2.74, 11.43, 32.0], [3.98, 7.49, 31.1], [-2.29, 12.57, 30.16], [2.54, 4.18, 29.27], [2.55, 7.99, 28.45], [2.96, 5.24, 27.38], [-2.74, 11.34, 26.52], [3.95, 7.43, 25.84], [-1.82, 2.13, 38.11], [5.88, 8.22, 37.5], [-0.77, 4.27, 36.6], [-0.36, 1.52, 35.55], [4.43, 8.67, 34.74], [-2.23, 4.74, 33.85], [4.9, 9.8, 32.89], [5.88, 8.09, 32.0], [-0.8, 4.16, 31.1], [-0.38, 1.44, 30.15], [4.44, 8.64, 29.26], [-2.22, 4.67, 28.45], [4.84, 9.71, 27.34], [5.86, 7.92, 26.48], [-0.79, 4.08, 25.79], [0.09, 6.58, 38.11], [1.1, 4.88, 37.5], [1.14, 8.72, 36.6], [1.55, 5.97, 35.55], [-0.35, 5.33, 34.74], [-0.32, 9.19, 33.85], [0.11, 6.46, 32.89], [1.09, 4.75, 32.0], [1.11, 8.61, 31.1], [1.55, 5.89, 30.15], [-0.32, 5.3, 29.26], [-0.33, 9.1, 28.44], [0.11, 6.36, 27.36], [1.1, 4.63, 26.46], [1.08, 8.54, 25.77], [2.01, 11.03, 38.11], [3.01, 9.33, 37.5], [-3.64, 5.38, 36.6], [3.47, 10.42, 35.55], [1.56, 9.78, 34.74], [1.6, 13.64, 33.85], [2.03, 10.92, 32.89], [3.01, 9.2, 32.0], [-3.67, 5.27, 31.1], [3.46, 10.34, 30.15], [1.57, 9.74, 29.27], [1.6, 13.56, 28.49], [1.96, 10.78, 27.42], [2.95, 9.09, 26.49], [-3.65, 5.11, 26.02], [-2.78, 7.69, 38.11], [-1.77, 5.99, 37.5], [-1.73, 9.83, 36.6], [-1.32, 7.08, 35.55], [-3.22, 6.45, 34.74], [-3.19, 10.3, 33.85], [-2.76, 7.58, 32.89], [-1.78, 5.87, 32.0], [-1.76, 9.72, 31.1], [-1.32, 7.0, 30.15], [-3.19, 6.41, 29.28], [-3.19, 10.21, 28.46], [-2.79, 7.49, 27.37], [-1.74, 5.79, 26.49], [-1.74, 9.71, 25.79], [-0.86, 12.15, 38.11], [0.14, 10.45, 37.5], [0.19, 14.28, 36.6], [0.6, 11.54, 35.55], [-1.31, 10.9, 34.74], [5.43, 6.96, 33.85], [-0.84, 12.03, 32.89], [0.13, 10.32, 32.0], [0.16, 14.17, 31.1], [0.59, 11.45, 30.17], [-1.29, 10.85, 29.29], [5.41, 6.89, 28.44], [-0.88, 11.91, 27.45], [0.11, 10.22, 26.5], [0.2, 13.95, 25.89]], "relaxed_positions_A": [[0.3, 3.86, 6.69], [-1.62, 13.09, 7.14], [2.41, 5.72, 6.95], [2.83, 3.45, 6.95], [-3.07, 11.8, 6.86], [1.81, 6.32, 7.42], [-3.27, 8.76, 7.32], [4.5, 5.84, 7.69], [-0.71, 9.23, 7.24], [0.14, 1.23, 7.67], [3.02, 6.61, 8.59], [3.84, 6.79, 9.11], [-1.41, 9.79, 9.02], [-0.14, 14.54, 9.18], [-5.2, 8.96, 9.16], [-0.58, 11.49, 9.33], [0.35, 3.96, 9.35], [1.09, 2.04, 9.26], [-2.06, 10.04, 9.7], [2.96, 4.28, 9.85], [-3.46, 8.19, 11.23], [1.5, 6.21, 11.39], [5.09, 6.04, 11.74], [-0.85, 7.84, 11.75], [0.06, 7.48, 11.77], [-1.99, 12.94, 11.87], [-0.37, 10.56, 11.88], [0.91, 5.74, 12.0], [2.3, 2.83, 12.09], [-3.58, 10.53, 12.64], [-0.7, 12.84, 13.07], [0.12, 4.96, 13.62], [1.51, 2.05, 13.71], [2.79, 5.03, 13.83], [-2.29, 10.43, 13.84], [-4.34, 8.1, 13.94], [3.27, 7.74, 13.96], [-2.67, 9.54, 13.97], [0.91, 1.57, 14.31], [5.88, 7.4, 14.53], [-0.51, 11.29, 15.8], [4.46, 5.47, 16.02], [1.34, 5.64, 16.36], [2.09, 3.85, 16.37], [3.0, 4.21, 16.39], [0.96, 6.54, 16.49], [-4.12, 8.92, 16.5], [3.85, 5.94, 16.63], [-1.45, 8.86, 16.71], [-0.64, 8.94, 17.27], [2.25, 6.64, 17.69], [3.06, 6.72, 18.24], [-2.24, 9.64, 18.33], [-0.97, 14.45, 18.45], [0.66, 1.25, 18.47], [-1.39, 11.37, 18.56], [-0.48, 11.73, 18.59], [0.28, 2.15, 18.59], [-2.84, 10.07, 18.96], [2.14, 4.28, 19.11], [-4.37, 8.1, 20.47], [0.75, 6.2, 20.73], [4.18, 5.52, 21.75], [-1.7, 7.75, 20.96], [6.0, 7.39, 21.1], [3.79, 4.78, 21.26], [-1.27, 10.39, 21.19], [0.11, 5.62, 21.16], [1.59, 2.82, 21.34], [2.31, 3.44, 21.55], [-1.33, 13.61, 23.78], [-0.37, 13.56, 23.91], [1.79, 2.55, 22.94], [1.8, 5.43, 23.68], [-2.0, 9.63, 23.73], [-4.45, 7.56, 23.99], [3.88, 7.18, 23.77], [-2.97, 9.81, 23.67], [2.03, 2.57, 23.9], [-0.31, 0.9, 23.74], [0.3, 11.65, 6.69], [-1.62, 5.3, 7.14], [-4.29, 5.72, 6.95], [2.83, 11.24, 6.95], [-3.07, 4.01, 6.86], [-4.88, 6.32, 7.42], [3.43, 8.76, 7.32], [-2.2, 5.84, 7.69], [-0.71, 1.44, 7.24], [0.14, 9.02, 7.67], [-3.68, 6.61, 8.59], [-2.86, 6.79, 9.11], [-1.41, 2.0, 9.02], [-0.14, 6.75, 9.18], [1.49, 8.96, 9.16], [-0.58, 3.7, 9.33], [0.35, 11.75, 9.35], [1.09, 9.83, 9.26], [4.64, 10.04, 9.7], [2.96, 12.07, 9.85], [3.24, 8.19, 11.23], [-5.2, 6.21, 11.39], [-1.61, 6.04, 11.74], [5.85, 7.84, 11.75], [0.06, 15.27, 11.77], [-1.99, 5.15, 11.87], [-0.37, 2.77, 11.88], [0.91, 13.53, 12.0], [2.3, 10.62, 12.09], [3.12, 10.53, 12.64], [-0.7, 5.05, 13.07], [0.12, 12.75, 13.62], [1.51, 9.84, 13.71], [-3.91, 5.03, 13.83], [4.41, 10.43, 13.84], [2.36, 8.1, 13.94], [-3.43, 7.74, 13.96], [4.03, 9.54, 13.97], [0.91, 9.36, 14.31], [-0.82, 7.4, 14.53], [-0.51, 3.5, 15.8], [-2.24, 5.47, 16.02], [1.34, 13.43, 16.36], [2.09, 11.64, 16.37], [3.0, 12.0, 16.39], [0.96, 14.33, 16.49], [2.58, 8.92, 16.5], [-2.85, 5.94, 16.63], [5.25, 8.86, 16.71], [-0.64, 1.15, 17.27], [-4.45, 6.64, 17.69], [-3.63, 6.72, 18.24], [4.46, 9.64, 18.33], [-0.97, 6.66, 18.45], [0.66, 9.04, 18.47], [-1.39, 3.58, 18.56], [-0.48, 3.94, 18.59], [0.28, 9.94, 18.59], [3.84, 10.08, 18.94], [2.1, 11.99, 19.12], [2.61, 8.1, 20.52], [0.63, 13.78, 20.61], [-2.43, 5.96, 20.98], [5.34, 8.07, 20.92], [-0.77, 7.46, 21.03], [-2.82, 5.07, 21.02], [-1.2, 2.95, 21.07], [-0.18, 13.37, 20.94], [1.3, 10.3, 21.41], [2.1, 10.14, 21.98], [-1.67, 4.06, 23.72], [-0.66, 3.94, 23.63], [0.98, 8.79, 23.19], [1.81, 12.58, 22.84], [3.59, 9.72, 22.74], [3.66, 8.05, 23.35], [-4.43, 7.45, 23.02], [3.51, 10.1, 23.64], [0.79, 8.03, 23.77], [-1.77, 6.94, 23.71], [-5.64, 8.86, 38.16], [-4.64, 7.16, 37.54], [2.11, 3.2, 36.65], [-4.18, 8.25, 35.59], [-6.09, 7.61, 34.78], [0.65, 3.67, 33.89], [-5.62, 8.74, 32.94], [-4.65, 7.03, 32.04], [2.08, 3.09, 31.15], [-4.18, 8.15, 30.18], [-6.08, 7.54, 29.3], [0.64, 3.57, 28.45], [-5.66, 8.58, 27.4], [-4.63, 6.9, 26.54], [2.11, 2.9, 25.87], [2.97, 5.52, 38.16], [-2.73, 11.61, 37.54], [4.02, 7.66, 36.65], [-2.27, 12.7, 35.59], [2.53, 4.27, 34.78], [2.56, 8.13, 33.89], [2.99, 5.4, 32.94], [-2.73, 11.48, 32.04], [3.99, 7.54, 31.15], [-2.27, 12.6, 30.2], [2.54, 4.2, 29.3], [2.56, 8.02, 28.48], [2.98, 5.27, 27.4], [-2.7, 11.37, 26.56], [3.92, 7.46, 25.85], [-1.81, 2.18, 38.16], [5.88, 8.27, 37.54], [-0.76, 4.32, 36.65], [-0.36, 1.57, 35.59], [4.44, 8.72, 34.78], [-2.22, 4.79, 33.89], [4.9, 9.85, 32.94], [5.88, 8.14, 32.04], [-0.8, 4.2, 31.15], [-0.36, 1.47, 30.18], [4.46, 8.66, 29.29], [-2.22, 4.7, 28.47], [4.87, 9.75, 27.37], [5.86, 7.95, 26.48], [-0.8, 4.11, 25.78], [0.1, 6.63, 38.16], [1.1, 4.93, 37.54], [1.15, 8.77, 36.65], [1.56, 6.02, 35.59], [-0.35, 5.38, 34.78], [-0.31, 9.24, 33.89], [0.12, 6.51, 32.94], [1.1, 4.8, 32.04], [1.12, 8.66, 31.15], [1.56, 5.92, 30.18], [-0.31, 5.32, 29.29], [-0.32, 9.13, 28.47], [0.15, 6.38, 27.36], [1.12, 4.64, 26.51], [1.11, 8.54, 25.75], [2.01, 11.08, 38.16], [3.01, 9.38, 37.54], [-3.64, 5.43, 36.65], [3.47, 10.47, 35.59], [1.57, 9.83, 34.78], [1.6, 13.69, 33.89], [2.03, 10.96, 32.94], [3.01, 9.25, 32.04], [-3.67, 5.32, 31.15], [3.48, 10.38, 30.18], [1.58, 9.77, 29.31], [1.61, 13.59, 28.51], [1.98, 10.81, 27.43], [2.97, 9.14, 26.56], [-3.63, 5.13, 25.99], [-2.77, 7.74, 38.16], [-1.77, 6.04, 37.54], [-1.72, 9.88, 36.65], [-1.31, 7.13, 35.59], [-3.22, 6.49, 34.78], [-3.18, 10.35, 33.89], [-2.75, 7.63, 32.94], [-1.77, 5.91, 32.04], [-1.75, 9.77, 31.15], [-1.3, 7.03, 30.18], [-3.18, 6.45, 29.31], [-3.18, 10.24, 28.48], [-2.77, 7.54, 27.38], [-1.73, 5.82, 26.54], [-1.71, 9.76, 25.8], [-0.86, 12.19, 38.16], [0.14, 10.49, 37.54], [0.19, 14.33, 36.65], [0.6, 11.58, 35.59], [-1.3, 10.95, 34.78], [5.43, 7.01, 33.89], [-0.84, 12.08, 32.94], [0.14, 10.37, 32.04], [0.16, 14.22, 31.15], [0.61, 11.48, 30.2], [-1.28, 10.88, 29.33], [5.42, 6.92, 28.44], [-0.84, 11.95, 27.5], [0.13, 10.24, 26.55], [0.21, 13.95, 25.86]], "largest_force_eV_per_A": 0.062}, "notes_on_the_results": {"warnings": ["The slab of BaO₂H₂ carries a field, by which its levels are put 0.26 eV lower at the interface than in its middle. The values are less sure for that.", "The joined cell has rearranged, moving an atom of O in BaO₂H₂ by 2.2 Å, and another search could end elsewhere.", "Alone, the slab of BaO₂H₂ has rearranged, moving an atom of H by 2.0 Å. Its bare levels are that slab's, and the work is measured against it."]}, "run_times": ["structure search with the learned potential PET-MAD and D3 (265 atoms): 1,176 s on 16 vCPUs (Intel Xeon).", "r²SCAN+rVV10 potentials and edges of a bulk crystal in our DFT code (40 atoms): 20 s on 16 vCPUs (AMD EPYC).", "HSE06 band edges of a bulk crystal in our DFT code (40 atoms): 34 s on 60 vCPUs (Intel Xeon).", "r²SCAN+rVV10 relaxation of a slab in our DFT code, 2 runs (265 atoms): 3,352 to 3,616 s each on 16 vCPUs (AMD EPYC).", "r²SCAN+rVV10 relaxation of a slab in our DFT code, 2 runs (265 atoms): 4,112 to 5,188 s each on 16 vCPUs (AMD EPYC).", "r²SCAN+rVV10 single point of a slab in our DFT code (265 atoms): 4,375 s on 60 vCPUs (Intel Xeon).", "r²SCAN+rVV10 relaxation of a slab in our DFT code, 5 runs (105 to 265 atoms): 76 to 950 s each on 16 vCPUs (AMD EPYC).", "r²SCAN+rVV10 single point of a slab in our DFT code, 4 runs (105 to 160 atoms): 120 to 217 s each on 16 vCPUs (AMD EPYC, Intel Xeon).", "r²SCAN+rVV10 single point of a slab in our DFT code, 2 runs (265 atoms): 434 to 885 s each on 60 vCPUs (AMD EPYC, Intel Xeon)."]}